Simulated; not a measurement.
{"formula": "FrCuScF6", "space_group": "Imma", "property": "band gap", "method": {"name": "HSE06, without phonons or spin–orbit coupling, but for the values that name the coupling", "program": "dft", "known_error": "In our tests on 44 magnetic insulators of 3d metals, HSE06 missed the measured gap, mostly an edge of absorption, by 0.7 eV on average, and was usually too wide."}, "notes": ["Excitations within a partly filled d shell can absorb light far below this gap.", "That is with the moments along c, and is only an estimate, since a magnet's band edges may be other states in the two methods.", "Coordinates of k are in the reciprocal axes of the conventional cell.", "The remaining notes are on the crystal's structure and ground state.", "Nearly all the compounds of Fr from which the hull is built are copies of like elements' compounds, so a missing competing phase is likelier than usual.", "r²SCAN can choose the wrong magnetic order, or give one to a crystal that really has none."], "structure": {"cell": {"a": 7.195, "b": 7.713, "c": 10.841}, "sites": [["Fr", "4e", 0, 0.25, 0.6073], ["Cu", "4c", 0.25, 0.25, 0.25], ["Sc", "4a", 0, 0, 0], ["F", "4e", 0, 0.25, 0.3025], ["F", "4e", 0, 0.25, 0.9349], ["F", "16j", 0.2009, 0.0567, 0.1204]], "relaxed_in": "r²SCAN", "starting_structure": "a guess, made by putting other elements into another crystal's structure, with its cell estimated from like compounds, by learned potentials and a fit to DFT's volumes"}, "values": {"band_gap_eV": 4.57, "gap_type": "indirect", "valence_top_at": "zone-boundary point k = (0, 0, 1)", "conduction_bottom_at": "zone-boundary point k = (0.5, 0, 0.5)", "least_direct_gap_eV": 4.66, "least_direct_gap_at": "zone-boundary point k = (0, 0, 1)", "band_gap_with_spin_orbit_eV": 4.56, "sizes_of_the_largest_moments_within_atomic_spheres_μB": {"Cu": 0.83}}, "ground_state": {"method": "r²SCAN", "program": "dft", "energy_above_hull_meV_per_atom": 0, "band_gap_eV": 1.15, "band_gap_with_spin_orbit_eV": 1.14, "magnetic_order": "antiferromagnetic"}, "notes_on_the_results": {"notes": ["The gap with spin–orbit coupling is HSE06's, less the 0.01 eV that the coupling takes from the gap in r²SCAN on this structure."]}, "run_times": {"this_property": ["HSE06 single point with band energies (18 atoms, 3×3×3 k-mesh, bands at 5 k-points, spin-polarised): 48 s on 32 vCPUs (Intel Xeon)."]}}